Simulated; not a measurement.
{"formula": "CaB2Se6", "space_group": "Cmce", "property": "orbital make-up of the electronic states", "method": {"name": "r²SCAN+rVV10, with Löwdin's projections of the states", "program": "our DFT code", "known_error": "In our tests on 61 crystals, our DFT code and VASP agreed within 0.05 eV on a centre and 1 point on a share nine times in ten, but another choice of orbitals often changes a share by 10 to 60% of itself, and typically moves a centre by 0.1 eV, or by 0.3 for an early metal's d and 0.7 for a metal's p."}, "notes": ["Our DFT code projects the states on free atoms' orbitals, made orthogonal by Löwdin's method, and our own script averages over energy, so counts and shares are approximate.", "A shell's centre is the mean energy of the middle 80% of its filled states, over all its element's atoms, and its marks are the means around their 10% and 90% points. Its count includes its share of the bonds, so a formally empty shell has one too.", "Energies are from the valence-band top, and states are counted down to −17 eV. A shell may have gaps between its marks, so its centre is a mean and needn't be a level. Weight in a distant band can pull a mark far out, and the centre too.", "The shares of the highest filled and the lowest empty state are means over any states that are degenerate with them. Those within 0.3 eV can differ, since a flatter band nearby can outweigh that state.", "The rest of the states lies in shells that aren't named, such as most elements' outer s, or in no orbital, as between the atoms. Most metals' empty p shells aren't projected on, so their neighbours' counts and shares take in part of that weight.", "The empty d shell of Ca is projected on for the shares, and not for the counts.", "The d shell of Ca is wide enough to take in part of the neighbours' states, so its weight in the filled states can be too high.", "These states are calculated without spin–orbit coupling, which would split Se 4p.", "The remaining notes are on the crystal's structure and ground state.", "The gap in r²SCAN+rVV10 is typically 20 to 30% too narrow, by our tests."], "structure": {"cell": {"a": 12.741, "b": 6.591, "c": 10.043}, "sites": [["Ca", "4a", 0, 0, 0], ["B", "8d", 0.3949, 0, 0], ["Se", "8f", 0, 0.0974, 0.3536], ["Se", "16g", 0.1886, 0.223, 0.5881]], "relaxed_in": "r²SCAN+rVV10", "starting_structure": "a guess, made by putting other elements into another crystal's structure, and relaxing or resizing it with learned potentials"}, "values": {"filled_shells": {"B 2p": {"electrons_per_atom": 2.4, "centre_eV": null, "lower_mark_eV": null, "upper_mark_eV": -2.3}, "Se 4p": {"electrons_per_atom": 4.3, "centre_eV": -3.19, "lower_mark_eV": -6.6, "upper_mark_eV": -0.9}}, "shares_within_0.3_eV_of_the_valence_band_top_percent": {"Se 4p": 94, "Ca 3d": 2, "B 2p": 1, "the rest": 3}, "shares_within_0.3_eV_of_the_conduction_band_bottom_percent": {"Se 4p": 71, "Ca 3d": 8, "B 2p": 4, "the rest": 16}, "shares_of_the_highest_filled_state_percent": {"Se 4p": 96, "B 2p": 3, "the rest": 2}, "shares_of_the_lowest_empty_state_percent": {"Se 4p": 64, "B 2p": 8, "the rest": 28}}, "ground_state": {"method": "r²SCAN+rVV10", "program": "our DFT code", "energy_above_hull_meV_per_atom": 55, "magnetic_order": "none"}, "notes_on_the_results": {"notes": ["Part of B 2p lies far down, among the s bands, which pull its lower mark down to −14.0 eV, and can pull its centre too, which comes out at −6.48 eV, so neither is given as a value."]}, "run_times": {"this_property": ["Our DFT code, r²SCAN+rVV10 single point with density of states, 2 runs (18 atoms, 75 k-points, 600-point k-mesh for the density of states): 44 to 48 s each on 16 vCPUs (AMD EPYC).", "Of these, the runs added for the analysis of the shells (methods run: r²SCAN+rVV10) used 12 vCPU-minutes.", "Of these, the runs added for the analysis of the band edges (methods run: r²SCAN+rVV10) used 13 vCPU-minutes.", "A calculation may also rest on runs that weren't added for it."]}}